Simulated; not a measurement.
{"formula": "LuTa6Cl18", "space_group": "R-3", "property": "a calculation that gave no result", "of": {"calculation": "a fit to the energies of spin orders", "settings": {"transition": "Curie"}}, "method": {"name": "a fit to the energies of spin orders, for the crystal as relaxed in r²SCAN+rVV10", "program": "The DFT code for the ground state"}, "notes": ["The remaining notes are on the crystal's structure and ground state.", "r²SCAN+rVV10 can choose the wrong magnetic order, or give one to a crystal that really has none."], "caution": "The crystal's structure or ground state is in some doubt; see the notes after the results.", "structure": {"cell": {"a": 9.197, "c": 25.087}, "sites": [["Lu", "3a", 0, 0, 0], ["Ta", "18f", 0.042, 0.1995, 0.5473], ["Cl", "18f", 0.0306, 0.2442, 0.9407], ["Cl", "18f", 0.0489, 0.2344, 0.389], ["Cl", "18f", 0.0524, 0.2462, 0.1674]], "relaxed_in": "r²SCAN+rVV10", "starting_structure": "a guess, made by putting other elements into another crystal's structure, and relaxing or resizing it with learned potentials"}, "ground_state": {"method": "r²SCAN+rVV10", "program": "dft", "energy_above_hull_meV_per_atom": 0, "magnetic_order": "ferromagnetic", "kind_of_order_is_decided_in_this_method": false}, "notes_on_the_results": {"notes": ["The calculation in r²SCAN+rVV10 gave no ordering temperature. The couplings were to be fitted to the energies of collinear orders. 13 runs were made, in cells of up to 50 atoms, of which 9 are left out, for moments that changed their sizes or directions. The k-meshes have 18 to 50 points. That leaves too few to fix the couplings, so there are no values. Spins that turn over or change size with their order don't follow a Heisenberg model.", "The remaining notes are on the crystal's structure and ground state.", "In r²SCAN+rVV10, a gap as narrow as this crystal's is often half the real one, or less."]}, "run_times": {"this_calculation": ["r²SCAN+rVV10 single point, 16 runs (spin-polarised): from 10 s to 54 s (both of those: 50 atoms, 25 k-points) on 16 vCPUs, summing to 5.7 min."]}}